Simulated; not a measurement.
{"series": "Thermal ALD from MoCl5 and H2O", "what_changes": "the film or its face", "about": "These values are gathered from the members' own records, and the series may have further members that aren't given here. A pair of members is compared in the methods that have both. The methods disagree on it if two put it in opposite orders, each by more than any stated margin, and it's otherwise too close to tell if one is within that margin. Signs are counted likewise. A percentage is null where the mean size is within the margin. Agreement between methods doesn't show that they're right.", "quantities": [{"quantity": "the width of the film's window of self-limited growth up to 400 °C, in K (25 for each temperature in it)", "methods_and_checks": ["Our own mean-field simulations of thermal ALD on one face of the film, every 25 °C from 50 to 650 °C, with rate constants from plane-wave DFT: rev-vdW-DF2's structures and vibrations, and each functional's single points. Doses are 10 Pa of the precursor for 2 s and 100 Pa of each co-reactant for 10 s. optB88-vdW is close kin to rev-vdW-DF2, and RPBE has no dispersion, which can give a molecule a false barrier to landing. The model has only the film's own surface and buries free carbon only where a quantity says so, so it can miss the decomposition that ends a real window. It assumes that by-products never return, so that an uphill cycle can run, that a dose of Si or B limits itself, and that just one layer of a compound film can react in a cycle, and mixes freely. It also assumes that H and a co-reactant's own species don't crowd the precursor's, though in DFT's layers they do. Many windows rest on that, so a note gives rev-vdW-DF2's value with shared crowding where it differs. Each cycle has its own list of steps, whose choice can change a carbon-bearing precursor's growth hundreds of times, and decide whether there is any. A full layer can jam, since a step's products need their whole size in it, which can give a false lack of growth. Growth can be very sensitive to those sizes: making one residue 7% smaller cut one cycle's a hundredfold, and giving fragments that differ only in H their own sizes, in place of one, moved some onsets by over 200 K, in several functionals alike. Growth counts as the film's where it's near its composition, the precursor doesn't go on depositing with its residues, and no one foreign solid stays favoured, with over one atom a nm² of its foreign elements on the face, through all the doses (in unlimited growth, the precursor's) of the last cycle, or of most of the last ones where they swing. One usually is after some dose, so a real film may be impure. Growth doesn't count as self-limited where a longer dose of the precursor, or of a co-reactant with Al or Zn, was found to raise the deposit steeply, to several layers. All four functionals put every checked deposition from a halide, a carbonyl or RuO4 too far uphill, by about half of its enthalpy's mean size, so a lack of growth, or etching, may be false even where they agree. This model missed our pass mark against published processes (70% of each outcome right, and temperatures within 50 K, better than guessing their median and 75% in order). So did an earlier version, whose cases guided its changes. It ran at its own doses, on flat faces, and is fitted to no case, but wasn't built blind to any. Growth counted, self-limited or not, at any temperature that the paper tried, unless one foreign solid stayed favoured. The figures are rev-vdW-DF2's. Its new cases are too few for a pass. Of 6 processes that grew the metal, it grew it in 3, but all of those are just old cases with one more dose. In 6 that grew an oxide or a nitride, it grew no metal, but nothing else either. For 7 precursors, its temperatures of decomposition were a mean 219 K from the published ones (42% of the absolute temperature; +162 K with its sign), or 120 K (23%; +40 K) if their carbon can become graphite, against 85 K for guessing their median. Many of the published ones are only upper bounds, and one is disputed. On the old cases, which are no test of the changes, it grew the metal in 19 of the 24 that did (RPBE in 4, and rev-vdW-DF2 in 2 if every adsorbate crowds every other), and wrongly in 3 of the 11 that didn't. It was off by 78 K (16%; +58 K) in 18 lowest reported temperatures of growth, against 47 K for guessing, and by 267 K (50%; +255 K) in 8 of decomposition, or 126 K (24%; +37 K) with graphite, against 86 K. Temperatures outside 50 to 650 °C count as those ends, and without graphite 9 of the 15 precursors didn't decompose below 650 °C. Most of the processes that grew the metal burn the ligands of Ru, Rh or Ir, and none confirms the model's growth from a chloride, or of a silicide or an aluminide. The model also missed our pass mark on published processes for Co, Cu, Ni, Pt, W and four nitrides, with no silicide or aluminide among them. They were listed beforehand, but the model was then changed after runs on closely related cycles, and a few weren't calculated. In rev-vdW-DF2 it grew the metal in 13 of 15 that did (7 if every adsorbate crowds every other, and 4 in RPBE), though two of those were only a Cu precursor's own decomposition. The count stayed at 13 until more of nitrogen's steps were added, which made it 14, but that came after these results had been seen, so the gain is no test. It grew the metal in just 2 of 12 more that had been set aside as poorer tests. It grew a conducting nitride in 2 of 10 that did, and only from 450 °C. Of 28 that gave an oxide, another nitride or nothing, it wrongly grew the conductor in 11 (4 with that crowding), and nothing in 14. With O₂ or O₃ as the only co-reactant, all 12 processes of Co, Cu, Ni and W really gave oxides, but it gave the metal in 7. It was off by a mean 122 K (23% of the absolute temperature; +89 K with its sign) in 11 lowest reported temperatures of growth, most of all on the nitrides, against 79 K for guessing their median. In 11 temperatures of decomposition, many only bounds and none on Cu or Ni, it was off by 264 K (51%; +264 K), or 135 K (26%; +84 K) with graphite, against 66 K. Those figures count as 650 °C the 2 that didn't grow below that, and the 7 that didn't decompose (1 with graphite)."], "members": [{"member": "Mo(110)", "note": "MoCl4 leaves as fast as its vapour pressure in the model allows at 50 °C in optB88-vdW. That rate is an upper bound, and the pressure can be several powers of ten off, so any etching, onset or end of growth there is unsure. Up to 400 °C the film is etched as MoCl4 in only some functionals (375 °C in RPBE), so that may be their error. Up to 400 °C the film is etched as MoO2Cl2 in only some functionals (400 °C in RPBE), so that may be their error. Near or below the simulated amounts of O*, DFT's layers rebuild the face or react, so their saturation is unsure, and a real face may go on reacting.", "rev-vdW-DF2": 0.0, "r²SCAN+rVV10": 0.0, "optB88-vdW": 0.0, "RPBE": 0.0}, {"member": "Mo(111)", "note": "MoO2 leaves as fast as its vapour pressure in the model allows at 600 to 650 °C in RPBE. That rate is an upper bound, and the pressure can be several powers of ten off, so any etching, onset or end of growth there is unsure. Up to 400 °C the film is etched as MoCl4 in only some functionals (200 to 400 °C in RPBE), so that may be their error. Near or below the simulated amounts of Cl* and O*, DFT's layers rebuild the face or react, so their saturation is unsure, and a real face may go on reacting.", "rev-vdW-DF2": 0.0, "r²SCAN+rVV10": 0.0, "optB88-vdW": 0.0, "RPBE": 0.0}, {"member": "Mo(321)", "note": "In the model all sites are alike, and each fragment and top has the best place that was found, so on this face every site can act as the step's edge, and the terraces have no paths of their own. Up to 400 °C the film is etched as MoCl4 in only some functionals (250 to 400 °C in RPBE), so that may be their error. Near or below the simulated amounts of O*, DFT's layers rebuild the face or react, so their saturation is unsure, and a real face may go on reacting.", "rev-vdW-DF2": 0.0, "r²SCAN+rVV10": 0.0, "optB88-vdW": 0.0, "RPBE": 0.0}], "agreement": {"margin": 25.0, "all methods but RPBE": {"on_each_member's_sign": {"agree": 0, "disagree": 0, "too_close_to_tell": 3}, "on_each_pair's_order": {"agree": 0, "disagree": 0, "too_close_to_tell": 3}}, "all methods": {"on_each_member's_sign": {"agree": 0, "disagree": 0, "too_close_to_tell": 3}, "on_each_pair's_order": {"agree": 0, "disagree": 0, "too_close_to_tell": 3}}, "r²SCAN+rVV10 against rev-vdW-DF2": {"on_each_member's_sign": {"agree": 0, "disagree": 0, "too_close_to_tell": 3}, "on_each_pair's_order": {"agree": 0, "disagree": 0, "too_close_to_tell": 3}, "mean_difference": 0.0, "mean_absolute_difference_as_percent_of_the_mean_size": null, "mean_absolute_difference_in_changes_between_members_as_percent_of_their_mean_size": null}, "optB88-vdW against rev-vdW-DF2": {"on_each_member's_sign": {"agree": 0, "disagree": 0, "too_close_to_tell": 3}, "on_each_pair's_order": {"agree": 0, "disagree": 0, "too_close_to_tell": 3}, "mean_difference": 0.0, "mean_absolute_difference_as_percent_of_the_mean_size": null, "mean_absolute_difference_in_changes_between_members_as_percent_of_their_mean_size": null}, "RPBE against rev-vdW-DF2": {"on_each_member's_sign": {"agree": 0, "disagree": 0, "too_close_to_tell": 3}, "on_each_pair's_order": {"agree": 0, "disagree": 0, "too_close_to_tell": 3}, "mean_difference": 0.0, "mean_absolute_difference_as_percent_of_the_mean_size": null, "mean_absolute_difference_in_changes_between_members_as_percent_of_their_mean_size": null}}}]}